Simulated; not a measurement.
{"formula": "Nb6InSi", "space_group": "Pm-3", "property": "plasma frequency and Fermi velocity", "method": {"name": "r²SCAN", "program": "The DFT code and BoltzTraP2 26.3.1", "known_error": "In our tests on 28 metals, its plasma frequencies missed the measured ones by 13% in the median and were mostly too high, most of all in the magnets Fe and FeSn, at 1.7 and 2.6 times the measured."}, "notes": ["BoltzTraP2 interpolated the bands from 1482 irreducible k-points. The sums over the Fermi surface are at 300 K, without spin–orbit coupling. The plasma frequency is Drude's, unscreened. All electrons are taken to have one mean free path λ, which isn't calculated. Correlations that make electrons heavier are left out."], "structure": {"cell": {"a": 5.206}, "sites": [["Nb", "6f", 0.2599, 0, 0.5], ["In", "1a", 0, 0, 0], ["Si", "1b", 0.5, 0.5, 0.5]], "relaxed_in": "r²SCAN", "starting_structure": "a guess, made by putting other elements into a structure that a learned potential had relaxed, and scaling its cell"}, "values": {"plasma_frequency_eV": 3.92, "rms_fermi_velocity_1e5_m_per_s": 2.84, "resistivity_times_mean_free_path_1e-16_ohm_m2": 10.1}, "ground_state": {"method": "r²SCAN", "program": "dft", "energy_above_hull_meV_per_atom": 81, "magnetic_order": "none"}, "notes_on_the_results": {"notes": ["On their own k-mesh, these sums have 1.28 states per eV and atom at the Fermi level."]}, "run_times": {"this_property": ["r²SCAN single point with band energies, 2 runs (8 atoms, 432 k-points): 13 s (bands at 38 k-points) and 17 s (bands at 90 k-points) on 4 vCPUs (AMD EPYC).", "r²SCAN single point with band energies, 7 runs (8 atoms, 432 k-points): from 8 s (bands at 226 k-points) to 18 s (bands at 1,482 k-points) on 16 vCPUs (AMD EPYC), summing to 82 s.", "BoltzTraP2, band interpolation and Boltzmann transport, 5 runs (8 atoms): from 4 s (7 bands, 38 irreducible k-points) to 18 s (8 bands, 1,482 irreducible k-points) on 4 vCPUs (AMD EPYC), summing to 37 s.", "Together these used 26 vCPU-minutes."]}}